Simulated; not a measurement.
{"formula": "Zr5Sn3Te", "space_group": "P6_3/mcm", "property": "orbital make-up of the electronic states", "method": {"name": "r²SCAN, with Löwdin's projections of the states", "program": "our DFT code", "known_error": "In our tests on 61 crystals, our DFT code and VASP agreed within 0.05 eV on a centre and 1 point on a share nine times in ten, but another choice of orbitals often changes a share by 10 to 60% of itself, and typically moves a centre by 0.1 eV, or by 0.3 for an early metal's d and 0.7 for a metal's p."}, "notes": ["Our DFT code projects the states on free atoms' orbitals, made orthogonal by Löwdin's method, and our own script averages over energy, so counts and shares are approximate.", "A shell's centre is the mean energy of the middle 80% of its filled states, over all its element's atoms, and its marks are the means around their 10% and 90% points. Its count includes its share of the bonds, so a formally empty shell has one too.", "Energies are from the Fermi level, and states are counted down to −17 eV. A shell may have gaps between its marks, so its centre is a mean and needn't be a level. Weight in a distant band can pull a mark far out, and the centre too.", "Densities of states are of both spins, and are converged to about 5%, except beside narrow peaks and in dips. Those at the Fermi level are averaged over about 0.1 eV, so beside a steep edge they take in its tail.", "The rest of the states lies in shells that aren't named, such as most elements' outer s, or in no orbital, as between the atoms. Most metals' empty p shells aren't projected on, so their neighbours' counts and shares take in part of that weight.", "These states are calculated without spin–orbit coupling, which would split Sn 5p and Te 5p."], "structure": {"cell": {"a": 8.755, "c": 6.117}, "sites": [["Zr", "4d", "1/3", "2/3", 0], ["Zr", "6g", 0.2782, 0, 0.25], ["Sn", "6g", 0.6095, 0, 0.25], ["Te", "2b", 0, 0, 0]], "relaxed_in": "r²SCAN", "starting_structure": "a guess, made by putting other elements into another crystal's structure, and relaxing or resizing it with learned potentials"}, "values": {"filled_shells": {"Zr 4d": {"electrons_per_atom": 3.2, "centre_eV": -2.0, "lower_mark_eV": -5.8, "upper_mark_eV": -0.5}, "Sn 5s": {"electrons_per_atom": 1.3, "centre_eV": -7.94, "lower_mark_eV": -8.9, "upper_mark_eV": -5.3}, "Sn 5p": {"electrons_per_atom": 3.0, "centre_eV": -2.71, "lower_mark_eV": -4.9, "upper_mark_eV": -1.3}, "Te 5s": {"electrons_per_atom": 1.6, "centre_eV": -13.28, "lower_mark_eV": -14.4, "upper_mark_eV": -9.0}, "Te 5p": {"electrons_per_atom": 4.1, "centre_eV": -5.02, "lower_mark_eV": -7.5, "upper_mark_eV": -1.9}}, "states_at_the_fermi_level_per_eV_per_atom": 0.32, "mean_states_per_eV_per_atom_in_ranges_from_the_fermi_level": {"−1.5 to 0 eV": 0.7, "−0.3 to 0 eV": 0.37, "0 to 0.3 eV": 0.35, "0 to 1.5 eV": 0.69}, "shares_at_the_fermi_level_percent": {"Zr 4d": 86, "Sn 5p": 5, "Te 5p": 3, "the rest": 6}, "states_at_the_fermi_level_per_eV_per_atom_of_its_element": {"Zr 4d": 0.49, "Sn 5s": 0.003, "Sn 5p": 0.048, "Te 5s": 0.003, "Te 5p": 0.088}}, "ground_state": {"method": "r²SCAN", "program": "our DFT code", "energy_above_hull_meV_per_atom": 47, "magnetic_order": "none"}, "notes_on_the_results": {"notes": ["Within 1.5 eV of the Fermi level the density of states, per eV and atom and averaged over about 0.1 eV, is highest (1.04) at the upper end of that range. Within 1.5 eV of the Fermi level it is lowest (0.29) at +0.10 eV."]}, "run_times": {"this_property": ["Our DFT code, r²SCAN single point with density of states (18 atoms, 150 k-points, 891-point k-mesh for the density of states): 82 s on 16 vCPUs (Intel Xeon)."]}}